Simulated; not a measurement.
{"title": "Diffusion of Zn through NiSi₂, as an interstitial", "series": ["Guests in NiSi₂, between the sites", "Zn in silicides, between the sites"], "method": "Plane-wave PAW DFT in our DFT code, in a neutral periodic cell of the ideal crystal, of fixed size, at 0 K, with no zero-point energy or spin–orbit coupling. The learned potential PET-MAD-S 1.6 proposed starting structures, and gives none of the values. r²SCAN relaxed them with quicker settings: a 2×2×2 k-mesh, a smearing of 0.2 eV, coarser grids, larger cores for a host's late metals, and plane waves that fade out around 390 eV. r²SCAN's energies are single points at those structures, on a 5×5×5 mesh (interpolated from a coarser one) with that cutoff at 510 eV and a search for lower electronic and magnetic states, and are extrapolated from a smearing of 0.1 eV to none. PBEsol, RPBE and optB86b-vdW gave single points on the coarse mesh, with spin only where r²SCAN has moments and with those structures stretched to each one's own lattice, and take r²SCAN's correction for the mesh.", "search": "The potential found 6 forms and tried 30 paths between them. r²SCAN then made 17 relaxations, screened the saddles that could matter by single points, and made 12 climbing-image elastic bands, from bent starts. No saddle's vibrations were calculated. The search lets the guest push out a host atom that stays near, but adds no other defect to the ideal crystal. This is diffusion through the perfect lattice, while in a real film grain boundaries are often much faster.", "definitions": "The migration barrier is the highest saddle of the lowest path found on which the guest can travel without end, over the defect's lowest form. The highest saddle over the guest's own element is the solution energy plus the barrier. The guest comes from hexagonal close-packed Zn. A relaxation volume is by how much the defect would swell a free crystal, and directions are on the conventional cell's three axes.", "known_errors": "Interstitials' barriers in compounds haven't been checked against measurements. In tests, a final mesh 1.6 times as dense moved 9 barriers by 0.01 eV on average (0.4% of their size, and 0.03 eV at most), and 21 vacancies' formation energies by 0.03 eV on average (1.4% of their size, and 0.13 eV at most). Cells of twice the size moved 14 barriers by 0.09 eV on average (3.0% of their size, and 0.39 eV at most), and 12 vacancies' formation energies by 0.07 eV on average (2.3% of their size, and 0.29 eV at most). VASP in our DFT code's place moved 7 barriers by 0.01 eV on average (0.3% of their size, and 0.02 eV at most), and 4 vacancies' formation energies by 0.01 eV on average (0.3% of their size, and 0.02 eV at most). The search can miss a lower path or form. Of 53 routes that a test searched again, twice as hard and with other potentials, 4 ended with a saddle or a resting form over 0.1 eV lower, and 2 with one that much higher, by up to 23% of the barrier. ", "host": {"name": "NiSi₂", "structure": "fluorite", "space_group": "Fm-3m (225)", "r²SCAN lattice constants, Å": [5.386, 5.386, 5.386], "r²SCAN bulk modulus, GPa": 161, "supercell": "192 sites, at least 15.23 Å from their images", "formation energy, eV per atom": {"r²SCAN": -0.35, "PBEsol": -0.45, "RPBE": -0.31, "optB86b-vdW": -0.33}, "r²SCAN mean Bader charges, e": {"Ni": -0.97, "Si": 0.49}, "r²SCAN chemical potentials, in eV from the pure elements'": {"Ni-rich (where Si vacancies cost nothing)": {"Ni": -0.71, "Si": -0.17}, "Si-rich": {"Ni": -1.05, "Si": 0.0}}}, "values": {"migration barrier, eV": {"r²SCAN": 1.16, "PBEsol": 1.08, "RPBE": 1.03, "optB86b-vdW": 1.01}, "solution energy, eV": {"r²SCAN": 3.84, "PBEsol": 3.34, "RPBE": 3.2, "optB86b-vdW": 3.33}, "highest saddle over the guest's own element, eV": {"r²SCAN": 5.0, "PBEsol": 4.42, "RPBE": 4.23, "optB86b-vdW": 4.34}, "directions": "That barrier is for travel in all three dimensions.", "agreement": "r²SCAN, PBEsol, RPBE and optB86b-vdW put the migration barrier from 1.01 to 1.16 eV, a spread of 13% of r²SCAN's value."}, "rates": {"about": "Each is log₁₀ of a rate in s⁻¹, as ν exp(−E/kT) with that functional's energy. ν is 3.4 THz, the frequency in a sine-shaped well of the limiting hop's r²SCAN height, length and mass. That leaves out the entropy and the number of equivalent hops, which can add two or more decades, and an error of 0.1 eV is 0.75 decades at 400 °C.", "one interstitial's passages over the highest saddle": {"100 °C": {"r²SCAN": -3.1, "PBEsol": -2.1, "RPBE": -1.4, "optB86b-vdW": -1.1}, "400 °C": {"r²SCAN": 3.9, "PBEsol": 4.4, "RPBE": 4.8, "optB86b-vdW": 5.0}, "800 °C": {"r²SCAN": 7.1, "PBEsol": 7.4, "RPBE": 7.7, "optB86b-vdW": 7.8}}}, "the lowest form, in r²SCAN": {"form": "The guest is on a site of Si, 0.34 Å from its centre. An atom of Si lies off the sites, 2.28 Å from the guest.", "guest's nearest atoms' distances, Å": {"Ni": [2.25, 2.51, 2.51, 2.51], "Si": [2.28, 2.5, 2.5, 2.5]}, "guest's Bader charge, e": 0.24, "guest's Bader volume, Å³": 11.8, "guest's moment, μB": 0.0, "relaxation volume, Å³": 16.2, "atoms around the guest (x y z from it, Å)": "Ni -1.30 -1.30 -1.30; Si 1.31 1.32 1.31; Si 0.18 -2.49 0.18; Si 0.18 0.18 -2.49; Si -2.49 0.18 0.18; Ni -1.12 1.59 1.59; Ni 1.59 -1.12 1.59; Ni 1.59 1.59 -1.12; Si 0.13 0.14 3.05; Si 3.05 0.14 0.14; Si 0.13 3.05 0.14"}, "the highest saddle, in r²SCAN": {"on a hop in which": "the guest moves 2.22 Å and an atom of Si moves 2.11 Å", "guest's nearest atoms' distances, Å": {"Si": [2.29, 2.33, 2.33, 2.5, 2.68, 2.77, 2.78], "Ni": [2.37, 2.47, 2.48]}, "guest's Bader charge, e": 0.24, "guest's Bader volume, Å³": 10.6, "guest's moment, μB": 0.01, "relaxation volume, Å³": 19.7, "atoms around the guest (x y z from it, Å)": "Si -0.34 -1.60 1.60; Si -0.93 1.86 1.04; Si -0.92 -1.05 -1.86; Ni -2.27 0.48 -0.48; Ni 0.56 0.43 2.37; Ni 0.56 -2.37 -0.43; Si 2.01 -1.06 1.05; Si -0.86 1.79 -1.80; Si 1.90 1.77 0.98; Si 1.90 -0.99 -1.77; Si 1.85 1.71 -1.72; Ni 0.50 3.10 -0.37; Ni 0.51 0.37 -3.11; Ni 3.23 0.36 -0.36"}, "path": {"about": "Energies here are r²SCAN's with the quicker settings, over form A, which is the lowest with the final ones. These hops can be repeated without end, and each round advances the guest by 3.81 Å along [1 -1 0] on average.", "forms": {"A": {"energy, eV": 0.0, "form": "The guest is on a site of Si, 0.34 Å from its centre. An atom of Si lies off the sites, 2.28 Å from the guest."}, "B": {"energy, eV": 0.02, "form": "The guest is on a site of Si, 0.23 Å from its centre. An atom of Si (2.4 Å from the guest) lies off the sites, 2.26 Å from an atom of Si."}, "C": {"energy, eV": 0.08, "form": "The guest lies off the sites, 2.33 Å from the nearest."}}, "hops": [{"from": "A", "to": "B", "in which": "an atom of Si moves 0.43 Å", "top, eV": 0.04}, {"from": "B", "to": "C", "in which": "the guest moves 2.22 Å and an atom of Si moves 2.11 Å", "top, eV": 1.12}, {"from": "C", "to": "B", "in which": "the guest moves 2.22 Å and an atom of Si moves 2.11 Å", "top, eV": 1.12}, {"from": "B", "to": "A", "in which": "an atom of Si moves 0.43 Å", "top, eV": 0.04}]}, "run_times": ["r²SCAN relaxation of the perfect supercell, in our DFT code (192 atoms): 103 s on 16 vCPUs (AMD EPYC).", "r²SCAN single points at the full cutoff, on the fine mesh with a search for lower electronic states, and on the coarse mesh, in our DFT code, 4 runs (192 to 193 atoms): 66 to 141 s each on one H100.", "single points in PBEsol, RPBE, optB86b-vdW, in our DFT code, 2 runs (192 to 193 atoms): 13 to 60 s each on one H100.", "relaxations of a reference crystal or molecule in each functional, in our DFT code, 8 runs (1 to 8 atoms): 6 to 19 s each on 8 vCPUs (AMD EPYC).", "a search for forms and paths with the learned potential PET-MAD-S 1.6, which only proposes structures (193 atoms): 1,122 s on 16 vCPUs (AMD EPYC).", "a stretch of the search for the lowest path, which is many r²SCAN relaxations and elastic bands, in our DFT code (193 atoms): 405 s on one H100."]}